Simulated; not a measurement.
{"series": "Cl in conducting carbides, at vacancies", "what_changes": "the host", "about": "These values are gathered from the members' own records, and the series may have further members that aren't given here. A pair of members is compared in the methods that have both. The methods disagree on it if two put it in opposite orders, each by more than any stated margin, and it's otherwise too close to tell if one is within that margin. Signs are counted likewise. A percentage is null where the mean size is within the margin. Agreement between methods doesn't show that they're right.", "quantities": [{"quantity": "the static solution energy from the guest's element, with the removed atom going to its own pure element, in eV", "methods_and_checks": ["The guest's element is taken as Cl₂ gas. Calculated in VASP, in an ideal crystal, at r²SCAN's structures, which began from learned potentials' searches. The other methods are single points. We found no sound measurement for this sort of guest and host, so these values are unchecked."], "members": [{"member": "TiC (C site)", "note": "In the lowest interstitial at least one of the host's atoms has left its own site, which may take a high barrier. The values assume that such an atom stays near, though it may go off altogether and leave the guest with a vacancy. Its own record lists a doubt.", "r²SCAN": 0.37, "r²SCAN+rVV10": 0.22, "PBEsol": 0.35, "RPBE": 0.91}, {"member": "TiC (Ti site)", "note": "In the lowest interstitial at least one of the host's atoms has left its own site, which may take a high barrier. The values assume that such an atom stays near, though it may go off altogether and leave the guest with a vacancy. That vacancy isn't a plain one: when alone a host atom leaves its site, and with the guest a host atom leaves its site. Its own record lists a doubt.", "r²SCAN": 5.96, "r²SCAN+rVV10": 5.92, "PBEsol": 5.26, "RPBE": 5.58}, {"member": "Ti₂AlC (Al site)", "r²SCAN": 0.12, "r²SCAN+rVV10": -0.02, "PBEsol": 0.01, "RPBE": 0.49}, {"member": "Ti₂AlC (C site)", "r²SCAN": 1.67, "r²SCAN+rVV10": 1.46, "PBEsol": 1.2, "RPBE": 2.05}, {"member": "Ti₂AlC (Ti site)", "note": "That vacancy isn't a plain one: when alone a host atom takes another element's site, and with the guest a host atom takes another element's site.", "r²SCAN": 1.6, "r²SCAN+rVV10": 1.48, "PBEsol": 1.5, "RPBE": 1.93}, {"member": "Ti₃SiC₂ (C site)", "note": "In the lowest interstitial at least one of the host's atoms has left its own site, which may take a high barrier. The values assume that such an atom stays near, though it may go off altogether and leave the guest with a vacancy. By the quicker settings, the guest in the undisturbed crystal lies about 8.7 eV higher, and would have a higher solution energy, a stronger binding to vacancies and perhaps a lower barrier, by up to that much. Its own record lists a doubt.", "r²SCAN": 1.92, "r²SCAN+rVV10": 1.73, "PBEsol": 1.52, "RPBE": 2.27}, {"member": "Ti₃SiC₂ (Si site)", "note": "In the lowest interstitial at least one of the host's atoms has left its own site, which may take a high barrier. The values assume that such an atom stays near, though it may go off altogether and leave the guest with a vacancy. By the quicker settings, the guest in the undisturbed crystal lies about 8.7 eV higher, and would have a higher solution energy, a stronger binding to vacancies and perhaps a lower barrier, by up to that much. Its own record lists a doubt.", "r²SCAN": 0.0, "r²SCAN+rVV10": -0.1, "PBEsol": 0.26, "RPBE": 0.57}, {"member": "Ti₃SiC₂ (Ti site)", "note": "In the lowest interstitial at least one of the host's atoms has left its own site, which may take a high barrier. The values assume that such an atom stays near, though it may go off altogether and leave the guest with a vacancy. By the quicker settings, the guest in the undisturbed crystal lies about 8.7 eV higher, and would have a higher solution energy, a stronger binding to vacancies and perhaps a lower barrier, by up to that much. Ti has 2 kinds of site, and its lowest vacancy found is on the Wyckoff site 4f with or without the guest. That vacancy isn't a plain one: when alone a host atom takes another element's site, and with the guest a host atom takes another element's site. Its own record lists a doubt.", "r²SCAN": 3.07, "r²SCAN+rVV10": 3.0, "PBEsol": 3.14, "RPBE": 3.39}, {"member": "VC (C site)", "note": "In the lowest interstitial at least one of the host's atoms has left its own site, which may take a high barrier. The values assume that such an atom stays near, though it may go off altogether and leave the guest with a vacancy. By the quicker settings, the guest in the undisturbed crystal lies about 6.4 eV higher, and would have a higher solution energy, a stronger binding to vacancies and perhaps a lower barrier, by up to that much. Its own record lists a doubt.", "r²SCAN": 1.57, "r²SCAN+rVV10": 1.44, "PBEsol": 1.59, "RPBE": 1.97}, {"member": "VC (V site)", "note": "In the lowest interstitial at least one of the host's atoms has left its own site, which may take a high barrier. The values assume that such an atom stays near, though it may go off altogether and leave the guest with a vacancy. By the quicker settings, the guest in the undisturbed crystal lies about 6.4 eV higher, and would have a higher solution energy, a stronger binding to vacancies and perhaps a lower barrier, by up to that much. That vacancy isn't a plain one: when alone a host atom leaves its site, and with the guest a host atom leaves its site. Its own record lists a doubt.", "r²SCAN": 5.39, "r²SCAN+rVV10": 5.33, "PBEsol": 4.96, "RPBE": 5.18}, {"member": "V₂AlC (Al site)", "r²SCAN": 2.5, "r²SCAN+rVV10": 2.36, "PBEsol": 2.01, "RPBE": 2.49}, {"member": "V₂AlC (C site)", "r²SCAN": 3.8, "r²SCAN+rVV10": 3.63, "PBEsol": 3.33, "RPBE": 4.05}, {"member": "V₂AlC (V site)", "note": "That vacancy isn't a plain one: with the guest a host atom takes another element's site.", "r²SCAN": 3.46, "r²SCAN+rVV10": 3.33, "PBEsol": 3.04, "RPBE": 3.49}, {"member": "ZrC (C site)", "r²SCAN": -0.51, "r²SCAN+rVV10": -0.67, "PBEsol": -0.41, "RPBE": 0.21}, {"member": "ZrC (Zr site)", "note": "That vacancy isn't a plain one: when alone a host atom leaves its site, and with the guest a host atom leaves its site.", "r²SCAN": 5.77, "r²SCAN+rVV10": 5.78, "PBEsol": 5.97, "RPBE": 5.89}, {"member": "NbC (C site)", "note": "Its own record lists a doubt.", "r²SCAN": 1.89, "r²SCAN+rVV10": 1.75, "PBEsol": 2.07, "RPBE": 2.51}, {"member": "NbC (Nb site)", "note": "That vacancy isn't a plain one: with the guest a host atom leaves its site. Its own record lists a doubt.", "r²SCAN": 6.08, "r²SCAN+rVV10": 6.04, "PBEsol": 6.21, "RPBE": 6.3}, {"member": "Mo₂C (C site)", "note": "This crystal has empty places, and in the lowest interstitial at least one of its atoms has left its own site, which may take a high barrier. The values assume that such an atom stays near, though it may go off altogether and leave the guest with a vacancy. By the quicker settings, the guest in the undisturbed crystal lies about 0.4 eV higher, and would have a higher solution energy, a stronger binding to vacancies and perhaps a lower barrier, by up to that much. Its own record lists a doubt.", "r²SCAN": 4.43, "r²SCAN+rVV10": 4.3, "PBEsol": 4.21, "RPBE": 4.81}, {"member": "Mo₂C (Mo site)", "note": "This crystal has empty places, and in the lowest interstitial at least one of its atoms has left its own site, which may take a high barrier. The values assume that such an atom stays near, though it may go off altogether and leave the guest with a vacancy. By the quicker settings, the guest in the undisturbed crystal lies about 0.4 eV higher, and would have a higher solution energy, a stronger binding to vacancies and perhaps a lower barrier, by up to that much. That vacancy isn't a plain one: with the guest a host atom leaves its site. Its own record lists a doubt.", "r²SCAN": 3.37, "r²SCAN+rVV10": 3.27, "PBEsol": 3.56, "RPBE": 3.86}, {"member": "hexagonal MoC (C site)", "note": "In the lowest interstitial at least one of the host's atoms has left its own site, which may take a high barrier. The values assume that such an atom stays near, though it may go off altogether and leave the guest with a vacancy. By the quicker settings, the guest in the undisturbed crystal lies about 5.3 eV higher, and would have a higher solution energy, a stronger binding to vacancies and perhaps a lower barrier, by up to that much. Its own record lists a doubt.", "r²SCAN": 2.19, "r²SCAN+rVV10": 2.01, "PBEsol": 1.96, "RPBE": 2.74}, {"member": "hexagonal MoC (Mo site)", "note": "In the lowest interstitial at least one of the host's atoms has left its own site, which may take a high barrier. The values assume that such an atom stays near, though it may go off altogether and leave the guest with a vacancy. By the quicker settings, the guest in the undisturbed crystal lies about 5.3 eV higher, and would have a higher solution energy, a stronger binding to vacancies and perhaps a lower barrier, by up to that much. That vacancy isn't a plain one: with the guest a host atom leaves its site. Its own record lists a doubt.", "r²SCAN": 6.8, "r²SCAN+rVV10": 6.75, "PBEsol": 6.79, "RPBE": 7.05}, {"member": "HfC (C site)", "r²SCAN": 0.32, "r²SCAN+rVV10": 0.16, "PBEsol": 0.31, "RPBE": 0.94}, {"member": "HfC (Hf site)", "note": "That vacancy isn't a plain one: when alone a host atom leaves its site, and with the guest a host atom leaves its site.", "r²SCAN": 6.98, "r²SCAN+rVV10": 6.99, "PBEsol": 6.94, "RPBE": 6.9}, {"member": "TaC (C site)", "note": "Its own record lists a doubt.", "r²SCAN": 3.14, "r²SCAN+rVV10": 3.0, "PBEsol": 3.09, "RPBE": 3.65}, {"member": "TaC (Ta site)", "note": "That vacancy isn't a plain one: with the guest a host atom leaves its site. Its own record lists a doubt.", "r²SCAN": 7.06, "r²SCAN+rVV10": 7.01, "PBEsol": 7.01, "RPBE": 7.25}, {"member": "Ta₂AlC (Al site)", "r²SCAN": 2.68, "r²SCAN+rVV10": 2.54, "PBEsol": 2.29, "RPBE": 2.78}, {"member": "Ta₂AlC (C site)", "note": "The guest is hardly bound, or repelled, at the places tried near that vacancy, and one further off may bind it more.", "r²SCAN": 5.46, "r²SCAN+rVV10": 5.27, "PBEsol": 4.99, "RPBE": 5.75}, {"member": "Ta₂AlC (Ta site)", "r²SCAN": 3.79, "r²SCAN+rVV10": 3.74, "PBEsol": 3.98, "RPBE": 4.0}, {"member": "Ta₂C (C site)", "note": "This crystal has empty places, and in the lowest interstitial at least one of its atoms has left its own site, which may take a high barrier. The values assume that such an atom stays near, though it may go off altogether and leave the guest with a vacancy. By the quicker settings, the guest in the undisturbed crystal lies about 0.4 eV higher, and would have a higher solution energy, a stronger binding to vacancies and perhaps a lower barrier, by up to that much. Its own record lists a doubt.", "r²SCAN": 4.64, "r²SCAN+rVV10": 4.46, "PBEsol": 3.88, "RPBE": 4.8}, {"member": "Ta₂C (Ta site)", "note": "This crystal has empty places, and in the lowest interstitial at least one of its atoms has left its own site, which may take a high barrier. The values assume that such an atom stays near, though it may go off altogether and leave the guest with a vacancy. By the quicker settings, the guest in the undisturbed crystal lies about 0.4 eV higher, and would have a higher solution energy, a stronger binding to vacancies and perhaps a lower barrier, by up to that much. Its own record lists a doubt.", "r²SCAN": 4.11, "r²SCAN+rVV10": 4.01, "PBEsol": 3.78, "RPBE": 4.23}, {"member": "WC (C site)", "note": "Its own record lists a doubt.", "r²SCAN": 3.27, "r²SCAN+rVV10": 3.07, "PBEsol": 3.02, "RPBE": 3.81}, {"member": "WC (W site)", "note": "That vacancy isn't a plain one: with the guest a host atom leaves its site. Its own record lists a doubt.", "r²SCAN": 8.38, "r²SCAN+rVV10": 8.31, "PBEsol": 8.23, "RPBE": 8.57}, {"member": "W₂C (C site)", "note": "C has 2 kinds of site, and its lowest vacancy found is on the Wyckoff site 2d alone, and on the site 1a with the guest, so the binding energy includes that move.", "r²SCAN": 4.38, "r²SCAN+rVV10": 4.23, "PBEsol": 4.59, "RPBE": 5.0}, {"member": "W₂C (W site)", "note": "That vacancy isn't a plain one: with the guest a host atom leaves its site.", "r²SCAN": 2.84, "r²SCAN+rVV10": 2.72, "PBEsol": 3.08, "RPBE": 3.4}], "agreement": {"margin": 0.03, "all methods": {"on_each_member's_sign": {"agree": 31, "disagree": 2, "too_close_to_tell": 1}, "on_each_pair's_order": {"agree": 527, "disagree": 28, "too_close_to_tell": 6}}, "r²SCAN+rVV10 against r²SCAN": {"on_each_member's_sign": {"agree": 32, "disagree": 0, "too_close_to_tell": 2}, "on_each_pair's_order": {"agree": 553, "disagree": 1, "too_close_to_tell": 7}, "mean_difference": -0.117, "mean_absolute_difference_as_percent_of_the_mean_size": 3.4, "mean_absolute_difference_in_changes_between_members_as_percent_of_their_mean_size": 2.5}, "PBEsol against r²SCAN": {"on_each_member's_sign": {"agree": 32, "disagree": 0, "too_close_to_tell": 2}, "on_each_pair's_order": {"agree": 533, "disagree": 21, "too_close_to_tell": 7}, "mean_difference": -0.141, "mean_absolute_difference_as_percent_of_the_mean_size": 7.0, "mean_absolute_difference_in_changes_between_members_as_percent_of_their_mean_size": 12.5}, "RPBE against r²SCAN": {"on_each_member's_sign": {"agree": 32, "disagree": 1, "too_close_to_tell": 1}, "on_each_pair's_order": {"agree": 544, "disagree": 10, "too_close_to_tell": 7}, "mean_difference": 0.304, "mean_absolute_difference_as_percent_of_the_mean_size": 9.8, "mean_absolute_difference_in_changes_between_members_as_percent_of_their_mean_size": 11.0}}}, {"quantity": "the static binding energy of an interstitial guest to the vacancy, positive where they attract, in eV", "methods_and_checks": ["Calculated in VASP, in an ideal crystal, at r²SCAN's structures, which began from learned potentials' searches. The other methods are single points. We found no sound measurement for this sort of guest and host, so these values are unchecked."], "members": [{"member": "TiC (C site)", "note": "In the lowest interstitial at least one of the host's atoms has left its own site, which may take a high barrier. The values assume that such an atom stays near, though it may go off altogether and leave the guest with a vacancy. Its own record lists a doubt.", "r²SCAN": 4.18, "r²SCAN+rVV10": 4.3, "PBEsol": 3.66, "RPBE": 3.5}, {"member": "TiC (Ti site)", "note": "In the lowest interstitial at least one of the host's atoms has left its own site, which may take a high barrier. The values assume that such an atom stays near, though it may go off altogether and leave the guest with a vacancy. That vacancy isn't a plain one: when alone a host atom leaves its site, and with the guest a host atom leaves its site. Its own record lists a doubt.", "r²SCAN": 4.23, "r²SCAN+rVV10": 4.38, "PBEsol": 3.86, "RPBE": 3.63}, {"member": "Ti₂AlC (Al site)", "r²SCAN": 3.65, "r²SCAN+rVV10": 3.72, "PBEsol": 3.59, "RPBE": 3.44}, {"member": "Ti₂AlC (C site)", "r²SCAN": 2.43, "r²SCAN+rVV10": 2.48, "PBEsol": 2.55, "RPBE": 2.12}, {"member": "Ti₂AlC (Ti site)", "note": "That vacancy isn't a plain one: when alone a host atom takes another element's site, and with the guest a host atom takes another element's site.", "r²SCAN": 3.65, "r²SCAN+rVV10": 3.72, "PBEsol": 3.58, "RPBE": 3.45}, {"member": "Ti₃SiC₂ (C site)", "note": "In the lowest interstitial at least one of the host's atoms has left its own site, which may take a high barrier. The values assume that such an atom stays near, though it may go off altogether and leave the guest with a vacancy. By the quicker settings, the guest in the undisturbed crystal lies about 8.7 eV higher, and would have a higher solution energy, a stronger binding to vacancies and perhaps a lower barrier, by up to that much. Its own record lists a doubt.", "r²SCAN": 1.81, "r²SCAN+rVV10": 1.92, "PBEsol": 2.08, "RPBE": 1.54}, {"member": "Ti₃SiC₂ (Si site)", "note": "In the lowest interstitial at least one of the host's atoms has left its own site, which may take a high barrier. The values assume that such an atom stays near, though it may go off altogether and leave the guest with a vacancy. By the quicker settings, the guest in the undisturbed crystal lies about 8.7 eV higher, and would have a higher solution energy, a stronger binding to vacancies and perhaps a lower barrier, by up to that much. Its own record lists a doubt.", "r²SCAN": 3.04, "r²SCAN+rVV10": 3.19, "PBEsol": 3.36, "RPBE": 2.91}, {"member": "Ti₃SiC₂ (Ti site)", "note": "In the lowest interstitial at least one of the host's atoms has left its own site, which may take a high barrier. The values assume that such an atom stays near, though it may go off altogether and leave the guest with a vacancy. By the quicker settings, the guest in the undisturbed crystal lies about 8.7 eV higher, and would have a higher solution energy, a stronger binding to vacancies and perhaps a lower barrier, by up to that much. Ti has 2 kinds of site, and its lowest vacancy found is on the Wyckoff site 4f with or without the guest. That vacancy isn't a plain one: when alone a host atom takes another element's site, and with the guest a host atom takes another element's site. Its own record lists a doubt.", "r²SCAN": 2.88, "r²SCAN+rVV10": 2.99, "PBEsol": 3.13, "RPBE": 2.81}, {"member": "VC (C site)", "note": "In the lowest interstitial at least one of the host's atoms has left its own site, which may take a high barrier. The values assume that such an atom stays near, though it may go off altogether and leave the guest with a vacancy. By the quicker settings, the guest in the undisturbed crystal lies about 6.4 eV higher, and would have a higher solution energy, a stronger binding to vacancies and perhaps a lower barrier, by up to that much. Its own record lists a doubt.", "r²SCAN": 3.28, "r²SCAN+rVV10": 3.42, "PBEsol": 3.03, "RPBE": 2.74}, {"member": "VC (V site)", "note": "In the lowest interstitial at least one of the host's atoms has left its own site, which may take a high barrier. The values assume that such an atom stays near, though it may go off altogether and leave the guest with a vacancy. By the quicker settings, the guest in the undisturbed crystal lies about 6.4 eV higher, and would have a higher solution energy, a stronger binding to vacancies and perhaps a lower barrier, by up to that much. That vacancy isn't a plain one: when alone a host atom leaves its site, and with the guest a host atom leaves its site. Its own record lists a doubt.", "r²SCAN": 4.52, "r²SCAN+rVV10": 4.72, "PBEsol": 4.42, "RPBE": 3.91}, {"member": "V₂AlC (Al site)", "r²SCAN": 3.75, "r²SCAN+rVV10": 3.84, "PBEsol": 3.96, "RPBE": 3.65}, {"member": "V₂AlC (C site)", "r²SCAN": 2.11, "r²SCAN+rVV10": 2.16, "PBEsol": 2.29, "RPBE": 1.78}, {"member": "V₂AlC (V site)", "note": "That vacancy isn't a plain one: with the guest a host atom takes another element's site.", "r²SCAN": 3.54, "r²SCAN+rVV10": 3.62, "PBEsol": 3.92, "RPBE": 3.49}, {"member": "ZrC (C site)", "r²SCAN": 4.3, "r²SCAN+rVV10": 4.45, "PBEsol": 4.21, "RPBE": 3.88}, {"member": "ZrC (Zr site)", "note": "That vacancy isn't a plain one: when alone a host atom leaves its site, and with the guest a host atom leaves its site.", "r²SCAN": 4.95, "r²SCAN+rVV10": 5.14, "PBEsol": 4.61, "RPBE": 4.37}, {"member": "NbC (C site)", "note": "Its own record lists a doubt.", "r²SCAN": 4.94, "r²SCAN+rVV10": 5.05, "PBEsol": 4.7, "RPBE": 4.5}, {"member": "NbC (Nb site)", "note": "That vacancy isn't a plain one: with the guest a host atom leaves its site. Its own record lists a doubt.", "r²SCAN": 5.06, "r²SCAN+rVV10": 5.19, "PBEsol": 5.51, "RPBE": 5.02}, {"member": "Mo₂C (C site)", "note": "This crystal has empty places, and in the lowest interstitial at least one of its atoms has left its own site, which may take a high barrier. The values assume that such an atom stays near, though it may go off altogether and leave the guest with a vacancy. By the quicker settings, the guest in the undisturbed crystal lies about 0.4 eV higher, and would have a higher solution energy, a stronger binding to vacancies and perhaps a lower barrier, by up to that much. Its own record lists a doubt.", "r²SCAN": 1.46, "r²SCAN+rVV10": 1.45, "PBEsol": 1.61, "RPBE": 1.49}, {"member": "Mo₂C (Mo site)", "note": "This crystal has empty places, and in the lowest interstitial at least one of its atoms has left its own site, which may take a high barrier. The values assume that such an atom stays near, though it may go off altogether and leave the guest with a vacancy. By the quicker settings, the guest in the undisturbed crystal lies about 0.4 eV higher, and would have a higher solution energy, a stronger binding to vacancies and perhaps a lower barrier, by up to that much. That vacancy isn't a plain one: with the guest a host atom leaves its site. Its own record lists a doubt.", "r²SCAN": 4.01, "r²SCAN+rVV10": 4.12, "PBEsol": 4.09, "RPBE": 3.91}, {"member": "hexagonal MoC (C site)", "note": "In the lowest interstitial at least one of the host's atoms has left its own site, which may take a high barrier. The values assume that such an atom stays near, though it may go off altogether and leave the guest with a vacancy. By the quicker settings, the guest in the undisturbed crystal lies about 5.3 eV higher, and would have a higher solution energy, a stronger binding to vacancies and perhaps a lower barrier, by up to that much. Its own record lists a doubt.", "r²SCAN": 5.95, "r²SCAN+rVV10": 6.02, "PBEsol": 5.68, "RPBE": 5.57}, {"member": "hexagonal MoC (Mo site)", "note": "In the lowest interstitial at least one of the host's atoms has left its own site, which may take a high barrier. The values assume that such an atom stays near, though it may go off altogether and leave the guest with a vacancy. By the quicker settings, the guest in the undisturbed crystal lies about 5.3 eV higher, and would have a higher solution energy, a stronger binding to vacancies and perhaps a lower barrier, by up to that much. That vacancy isn't a plain one: with the guest a host atom leaves its site. Its own record lists a doubt.", "r²SCAN": 5.24, "r²SCAN+rVV10": 5.3, "PBEsol": 5.01, "RPBE": 4.97}, {"member": "HfC (C site)", "r²SCAN": 5.32, "r²SCAN+rVV10": 5.46, "PBEsol": 5.15, "RPBE": 4.82}, {"member": "HfC (Hf site)", "note": "That vacancy isn't a plain one: when alone a host atom leaves its site, and with the guest a host atom leaves its site.", "r²SCAN": 6.41, "r²SCAN+rVV10": 6.57, "PBEsol": 6.29, "RPBE": 5.94}, {"member": "TaC (C site)", "note": "Its own record lists a doubt.", "r²SCAN": 5.51, "r²SCAN+rVV10": 5.62, "PBEsol": 5.53, "RPBE": 5.19}, {"member": "TaC (Ta site)", "note": "That vacancy isn't a plain one: with the guest a host atom leaves its site. Its own record lists a doubt.", "r²SCAN": 4.39, "r²SCAN+rVV10": 4.56, "PBEsol": 5.35, "RPBE": 4.54}, {"member": "Ta₂AlC (Al site)", "r²SCAN": 2.34, "r²SCAN+rVV10": 2.4, "PBEsol": 2.64, "RPBE": 2.46}, {"member": "Ta₂AlC (C site)", "note": "The guest is hardly bound, or repelled, at the places tried near that vacancy, and one further off may bind it more.", "r²SCAN": -1.12, "r²SCAN+rVV10": -1.1, "PBEsol": -0.79, "RPBE": -1.16}, {"member": "Ta₂AlC (Ta site)", "r²SCAN": 1.65, "r²SCAN+rVV10": 1.66, "PBEsol": 1.58, "RPBE": 1.62}, {"member": "Ta₂C (C site)", "note": "This crystal has empty places, and in the lowest interstitial at least one of its atoms has left its own site, which may take a high barrier. The values assume that such an atom stays near, though it may go off altogether and leave the guest with a vacancy. By the quicker settings, the guest in the undisturbed crystal lies about 0.4 eV higher, and would have a higher solution energy, a stronger binding to vacancies and perhaps a lower barrier, by up to that much. Its own record lists a doubt.", "r²SCAN": 3.63, "r²SCAN+rVV10": 3.65, "PBEsol": 3.2, "RPBE": 3.29}, {"member": "Ta₂C (Ta site)", "note": "This crystal has empty places, and in the lowest interstitial at least one of its atoms has left its own site, which may take a high barrier. The values assume that such an atom stays near, though it may go off altogether and leave the guest with a vacancy. By the quicker settings, the guest in the undisturbed crystal lies about 0.4 eV higher, and would have a higher solution energy, a stronger binding to vacancies and perhaps a lower barrier, by up to that much. Its own record lists a doubt.", "r²SCAN": 5.97, "r²SCAN+rVV10": 6.07, "PBEsol": 5.54, "RPBE": 5.73}, {"member": "WC (C site)", "note": "Its own record lists a doubt.", "r²SCAN": 7.85, "r²SCAN+rVV10": 7.97, "PBEsol": 7.77, "RPBE": 7.33}, {"member": "WC (W site)", "note": "That vacancy isn't a plain one: with the guest a host atom leaves its site. Its own record lists a doubt.", "r²SCAN": 6.61, "r²SCAN+rVV10": 6.74, "PBEsol": 6.66, "RPBE": 6.23}, {"member": "W₂C (C site)", "note": "C has 2 kinds of site, and its lowest vacancy found is on the Wyckoff site 2d alone, and on the site 1a with the guest, so the binding energy includes that move.", "r²SCAN": 0.98, "r²SCAN+rVV10": 0.95, "PBEsol": 0.8, "RPBE": 0.87}, {"member": "W₂C (W site)", "note": "That vacancy isn't a plain one: with the guest a host atom leaves its site.", "r²SCAN": 3.81, "r²SCAN+rVV10": 3.91, "PBEsol": 4.01, "RPBE": 3.78}], "agreement": {"margin": 0.03, "all methods": {"on_each_member's_sign": {"agree": 34, "disagree": 0}, "on_each_pair's_order": {"agree": 525, "disagree": 26, "too_close_to_tell": 10}}, "r²SCAN+rVV10 against r²SCAN": {"on_each_member's_sign": {"agree": 34, "disagree": 0}, "on_each_pair's_order": {"agree": 555, "disagree": 0, "too_close_to_tell": 6}, "mean_difference": 0.0974, "mean_absolute_difference_as_percent_of_the_mean_size": 2.5, "mean_absolute_difference_in_changes_between_members_as_percent_of_their_mean_size": 3.1}, "PBEsol against r²SCAN": {"on_each_member's_sign": {"agree": 34, "disagree": 0}, "on_each_pair's_order": {"agree": 530, "disagree": 22, "too_close_to_tell": 9}, "mean_difference": 0.00735, "mean_absolute_difference_as_percent_of_the_mean_size": 6.2, "mean_absolute_difference_in_changes_between_members_as_percent_of_their_mean_size": 16.9}, "RPBE against r²SCAN": {"on_each_member's_sign": {"agree": 34, "disagree": 0}, "on_each_pair's_order": {"agree": 533, "disagree": 18, "too_close_to_tell": 10}, "mean_difference": -0.265, "mean_absolute_difference_as_percent_of_the_mean_size": 7.1, "mean_absolute_difference_in_changes_between_members_as_percent_of_their_mean_size": 12.8}}}]}